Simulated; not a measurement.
{"series": "Adsorption of ZnMe2 on α-Al₂O₃(0001)", "what_changes": "how the surface is ended", "about": "These values are gathered from the members' own records, and the series may have further members that aren't given here. A pair of members is compared in the methods that have both. The methods disagree on it if two put it in opposite orders, each by more than any stated margin, and it's otherwise too close to tell if one is within that margin. Signs are counted likewise. A percentage is null where the mean size is within the margin. Agreement between methods doesn't show that they're right.", "quantities": [{"quantity": "adsorption energy, in eV", "methods_and_checks": ["Plane-wave PAW DFT, with one adsorbate in a periodic slab's cell. A learned potential proposed the poses, r²SCAN+rVV10 relaxed the best, and the other functionals took its lowest structure, which they relaxed again on metals and left as it was elsewhere, so another form may be lower in them. Each value is for the lowest structure found in which the adsorbate stays whole, counted from the clean slab and the free adsorbate, and is negative for binding. A member that reacted in every start, or in effect in its lowest structure, is missing. Reactions weren't searched for and no barrier was calculated, so a member with no remark on a lower product may be only metastable too. Members can also differ in their cell, as each one's coverage shows, and unlike surfaces in their slab's thickness and in how fully they're ended."], "members": [{"member": "bare α-Al₂O₃(0001)", "note": "0.7 per nm²; C bonded to the surface's Al at 2.22 Å; the search also met a lower product of a reaction, at -2.13 eV in r²SCAN+rVV10; its class is unchecked against measurements", "r²SCAN+rVV10": -0.8, "rev-vdW-DF2": -0.66, "RPBE-D3": -0.66, "HSE06-D3": -0.88, "ωB97M-V": -0.78}, {"member": "fluorinated α-Al₂O₃(0001), with 15.3 bridging F per nm²", "note": "0.7 per nm²; no bond to the surface; its class is unchecked against measurements", "r²SCAN+rVV10": -0.3, "rev-vdW-DF2": -0.23, "RPBE-D3": -0.32, "HSE06-D3": -0.37, "ωB97M-V": -0.3}, {"member": "hydroxylated α-Al₂O₃(0001), with 15.3 bridging OH per nm²", "note": "0.7 per nm²; Zn bonded to the surface's O at 2.17 Å; its class is unchecked against measurements", "r²SCAN+rVV10": -0.78, "rev-vdW-DF2": -0.55, "RPBE-D3": -0.75, "HSE06-D3": -0.84, "ωB97M-V": -0.78}], "agreement": {"margin": 0.05, "all methods": {"on_each_member's_sign": {"agree": 3, "disagree": 0}, "on_each_pair's_order": {"agree": 2, "disagree": 1}}, "rev-vdW-DF2 against r²SCAN+rVV10": {"on_each_member's_sign": {"agree": 3, "disagree": 0}, "on_each_pair's_order": {"agree": 2, "disagree": 0, "too_close_to_tell": 1}, "mean_difference": 0.147, "mean_absolute_difference_as_percent_of_the_mean_size": 23.4, "mean_absolute_difference_in_changes_between_members_as_percent_of_their_mean_size": 32.0}, "RPBE-D3 against r²SCAN+rVV10": {"on_each_member's_sign": {"agree": 3, "disagree": 0}, "on_each_pair's_order": {"agree": 2, "disagree": 0, "too_close_to_tell": 1}, "mean_difference": 0.05, "mean_absolute_difference_as_percent_of_the_mean_size": 10.1, "mean_absolute_difference_in_changes_between_members_as_percent_of_their_mean_size": 32.0}, "HSE06-D3 against r²SCAN+rVV10": {"on_each_member's_sign": {"agree": 3, "disagree": 0}, "on_each_pair's_order": {"agree": 2, "disagree": 0, "too_close_to_tell": 1}, "mean_difference": -0.07, "mean_absolute_difference_as_percent_of_the_mean_size": 11.2, "mean_absolute_difference_in_changes_between_members_as_percent_of_their_mean_size": 4.0}, "ωB97M-V against r²SCAN+rVV10": {"on_each_member's_sign": {"agree": 3, "disagree": 0}, "on_each_pair's_order": {"agree": 2, "disagree": 0, "too_close_to_tell": 1}, "mean_difference": 0.00667, "mean_absolute_difference_as_percent_of_the_mean_size": 1.1, "mean_absolute_difference_in_changes_between_members_as_percent_of_their_mean_size": 4.0}}}]}